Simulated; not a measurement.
{"capacitor": "A film of polar (Pca2₁) Hf₀.₅Zr₀.₅O₂ (111), 6 cation planes thick, at the polar bulk's lattice, between Pt(111) electrodes, polarised upwards, with one O vacancy in the outermost layer at the top face", "model": "It's a periodic stack at 0 K, which starts as one domain with abrupt, coherent interfaces, though the search may move their outermost anions. One slab of the electrode joins the film's top to the next image's bottom, which shorts the capacitor. The cell's area is 45.3 Å², each plane has 4 of the film's cations, and the electrodes are strained onto it. The alloy is one ordered arrangement, with the same composition in every layer, so its gap can differ from a random alloy's. Unless a change is named, the film starts stoichiometric, with each face ending in a whole plane of O, one for each outermost cation. Its polar axis is at about 55° to its normal. Polarisation is counted from the cubic fluorite's, with every O kept between its two planes of cations.", "method": "Plane-wave PAW DFT in VASP 6.6.1 at 520 eV, with 4 irreducible k-points, Gaussian smearing of 0.15 eV and no spin. For each face the learned potential PET-MAD proposed structures, from a basin-hopping search of the registry and the outermost atoms' places, at one orientation of the electrode. Where it found several low ones, they were ranked by three DFT steps each, in a film of 4 cation planes whose middle was held as in the bulk. The whole stack's atoms and its third cell vector were then relaxed in r²SCAN+rVV10, with PET-MAD proposing the steps. Every other method is a single point on that structure. In that relaxed stack PET-MAD tried 8 anions to take. After three DFT steps its best starts had 0.00 eV, 0.11 eV, 1.46 eV (from the unrelaxed site) and 0.00 eV over the one that was relaxed in r²SCAN+rVV10, as a neutral cell. The defect repeats every 45 Å² (2.2×10¹⁴ cm⁻²), with its nearest image 7.1 Å away. A defect can trade electrons with the electrodes, and a charged one is then a sheet of charge, which can cost more than a dilute one would. The O goes to O₂ at 0 K, with no zero-point energy or correction of the molecule's binding. Where atoms took each other's sites, the defect is given where it ended. The emptied site is carried with the cation planes beside it. The bands' shifts are those of the electrostatic potential at the cations. A barrier is the distance from the Fermi level to the film's band edge, extrapolated to its outermost cations along the straight line of the electrostatic potential at its middle's atoms, whose slope is the field. In a polar (001) fluorite that line is fitted with a tail from each face, which falls to 31% a plane, so its field is the one that the middle would have without the faces' distortions. r²SCAN+rVV10's edges are those of a crystal that repeats the film's middle, on a Γ-centred mesh and without spin–orbit coupling. A layer's offset is null where it lacks a fifth or more of the bulk's anions. The outermost layer has the O on both sides of the outermost cations.", "known_errors": "These energies have no measured values to be checked against. Faces of nearly the same energy can have very different barriers, and the search can miss a lower one. Between HfO₂, Hf₀.₅Zr₀.₅O₂ and ZrO₂ on one electrode, beyond the usual shift between those films, 30% of the barriers differed by over 0.25 eV (14% of their mean), and the worst by 2.5 eV, which can reverse the change on switching. So such a difference may come from the face that was found, and not from the film or electrode.", "numerical_checks": "The relaxation took 5 DFT points, and left a largest force of 0.026 eV/Å. A single point with spin ended with no moment over 0.05 µB.", "doubts": ["Some of these results are doubtful; see the notes after them."], "the_film's_bulk": {"lattice": "stress-free", "atoms_in_its_cell": 12, "that_cell's_r²SCAN+rVV10_edges_A": [5.245, 5.035, 5.057], "angles_deg": [90.0, 90.0, 90.0], "gaps_eV": {"r²SCAN+rVV10": 4.59, "PBEsol": 4.03, "LDA": 3.97, "RPBE": 4.14, "TASK": 5.33, "HSE06": 5.75}, "the_polar_phase's_r²SCAN+rVV10_polarisation_across_the_film_uC_per_cm2": 31.9, "its_PBEsol_optical_permittivity": 5.31}, "the_electrodes": {"crystal": "fcc Pt", "face": "Pt(111)", "r²SCAN+rVV10_bulk_a_b_c_A": [3.935, 3.935, 3.935], "principal_strains_to_fit_the_film_percent": [-0.5, -3.1], "atomic_planes": 5, "atoms_in_its_first_plane": {"Pt": 7}}, "energy_to_make_it_eV": {"r²SCAN+rVV10": 2.88, "PBEsol": 2.59, "LDA": 3.01, "RPBE": 2.11, "the_methods_agree_in_sign": "yes", "PBEsol_on_a_finer_k-mesh": 2.53}, "without_the_defect": {"outcome": "It stays polar, with 100% of the bulk's polarisation across its middle.", "r²SCAN+rVV10_barriers_at_the_bottom_and_top_eV": {"for_electrons": [2.4, 2.41], "for_holes": [2.19, 2.18]}, "r²SCAN+rVV10_upward_field_MV_per_cm": 0.1}, "r²SCAN+rVV10_surroundings": {"the_emptied_site": {"height_above_the_bottom_cation_plane_A": 15.51, "its_nearest_atoms_before_A": "Zr 2.07; Hf 2.07; Pt 2.08; O 2.56; O 2.68; O 2.71; Zr 2.76; O 2.80", "and_after_A": "Pt 1.57; Hf 2.08; Zr 2.10; O 2.22; O 2.63; O 2.69; O 2.78; Zr 2.79"}, "electrons_that_the_electrode's_own_atoms_gain_at_the_bottom_and_top_by_Bader": [0.01, 0.92], "cation_planes_from_the_bottom": {"height_A": [0.0, 2.94, 5.89, 8.85, 11.8, 14.74], "cations'_offset_above_their_layer's_anions_A": [0.12, 0.16, 0.16, 0.16, 0.16, 0.23], "that_offset_in_the_bulk_A": [0.17, 0.17, 0.17, 0.17, 0.17, 0.17], "states_at_the_Fermi_level_per_eV_and_cation": [0.033, 0.0021, 0.00012, 0.00014, 0.0029, 0.054], "cations'_mean_Bader_charge_e": [2.62, 2.67, 2.67, 2.67, 2.67, 2.53], "that_offset_without_the_defect_A": [0.13, 0.17, 0.17, 0.17, 0.17, 0.23], "the_defect's_shift_of_the_bands_against_the_Fermi_level_eV": [-0.04, -0.07, -0.09, -0.11, -0.13, -0.06]}}, "r²SCAN+rVV10_structure": {"formula": "O47Hf12Zr12Pt35", "cell_A": [[-3.486, 6.227, 0.0], [-7.27, 0.0, 0.0], [-1.874, -2.384, 30.001]], "only_these_atoms_are_printed": "those within 4.5 Å of the defect", "the_emptied_site_x_y_z_A": [-3.3, 1.33, 15.51], "atoms_x_y_z_A": "Hf -3.54 1.80 11.66; O -5.49 0.95 11.66; O -1.74 0.99 12.69; O -3.23 4.83 12.73; O -4.04 2.20 13.60; O -8.01 5.69 13.84; O -6.88 1.92 13.91; O -5.39 5.14 14.08; O -8.97 3.14 14.47; Hf -7.08 3.95 14.61; Zr -3.56 4.00 14.73; Zr -1.37 0.96 14.77; Hf -5.26 1.01 14.88; O -10.44 6.04 15.07; O -5.34 3.08 15.49; Pt -3.33 1.28 17.07; Pt -7.45 4.85 17.20; Pt -8.02 2.17 17.31; Pt -2.77 3.95 17.42; Pt -4.84 5.76 17.43; Pt -5.95 0.38 17.52; Pt -5.39 3.11 17.55"}, "notes_on_the_results": {"doubts": ["In this stack, the bottom electrode's planes 1 and 2, counted from the film, slid over the next by up to 0.8 Å, out of its crystal's stacking.", "In this stack, the top electrode's plane 2, counted from the film, slid over the next by 0.7 Å, out of its crystal's stacking.", "In the capacitor that it's compared with, the bottom electrode's planes 1 and 2, counted from the film, slid over the next by up to 0.7 Å, out of its crystal's stacking.", "In the capacitor that it's compared with, the top electrode's planes 1 and 2, counted from the film, slid over the next by up to 0.7 Å, out of its crystal's stacking.", "At one face or both, the electrode's atoms moved by a median of up to 0.4 Å against the film, so the energy includes its sliding or rearranging."]}, "run_times": ["r²SCAN+rVV10 relaxation of the film's bulk crystal in VASP (12 atoms): 830 s on 32 vCPUs (AMD EPYC).", "r²SCAN+rVV10, PBEsol, LDA, RPBE, TASK band edges of the film's bulk crystal in VASP (12 atoms): 117 s on 32 vCPUs (AMD EPYC).", "HSE06 band edges of the film's bulk crystal in VASP (12 atoms): 3,415 s on 32 vCPUs (AMD EPYC).", "r²SCAN+rVV10 Berry phases and PBEsol optical permittivity of the film's bulk crystal in VASP (12 atoms): 938 s on 32 vCPUs (AMD EPYC).", "r²SCAN+rVV10 relaxation of an electrode's bulk crystal in VASP (4 atoms): 309 s on 16 vCPUs (AMD EPYC).", "r²SCAN+rVV10 relaxation and single points of a molecule in VASP (2 atoms): 313 s on 16 vCPUs (AMD EPYC).", "search for an interface's structure with the learned potential PET-MAD, 2 runs (71 atoms): 346 to 408 s each on 32 vCPUs (AMD EPYC, Intel Xeon).", "first relaxation of a capacitor with the learned potential PET-MAD, 4 runs (83 to 107 atoms): 16 to 18 s each on 8 vCPUs (AMD EPYC).", "r²SCAN+rVV10 relaxation of a capacitor in VASP, with steps from PET-MAD, 10 runs (83 to 107 atoms): 1,013 to 4,377 s each on 32 vCPUs (AMD EPYC, Intel Xeon).", "search for a defect's site with the learned potential PET-MAD, 2 runs (107 atoms): 112 to 122 s each on 32 vCPUs (AMD EPYC).", "r²SCAN+rVV10 single point of a capacitor in VASP, with Bader charges by critic2, 2 runs (106 to 107 atoms): 777 to 837 s each on 32 vCPUs (AMD EPYC, Intel Xeon).", "PBEsol, LDA, RPBE single points of a capacitor in VASP, 2 runs (106 to 107 atoms): 1,068 to 1,374 s each on 32 vCPUs (AMD EPYC).", "PBEsol single point of a capacitor in VASP, 2 runs (106 to 107 atoms): 914 to 1,049 s each on 32 vCPUs (Intel Xeon).", "r²SCAN+rVV10 single point of a capacitor with spin in VASP, 2 runs (106 to 107 atoms): 2,246 to 2,291 s each on 32 vCPUs (AMD EPYC, Intel Xeon).", "TASK single point of a capacitor in VASP (107 atoms): 1,055 s on 32 vCPUs (AMD EPYC).", "r²SCAN+rVV10 band edges and Berry phase of a crystal that repeats the film's middle in VASP (12 atoms): 81 s on 32 vCPUs (AMD EPYC)."]}